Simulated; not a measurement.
{"series": "Defects on a site of Zn in zinc-blende ZnTe, at the charge +1", "what_changes": "the guest", "about": "These values are gathered from the members' own records, and the series may have further members that aren't given here. A pair of members is compared in the methods that have both. The methods disagree on it if two put it in opposite orders, each by more than any stated margin, and it's otherwise too close to tell if one is within that margin. Signs are counted likewise. A percentage is null where the mean size is within the margin. Agreement between methods doesn't show that they're right.", "quantities": [{"quantity": "the relaxation volume with the Fermi level tied to the conduction band's edge, in Å³", "methods_and_checks": ["Plane-wave PAW DFT, from supercells' stresses, with each method on its own lattice. Against measurements, and as a share of their mean size, HSE06 missed the volumes of 12 dopants in Si, Ge, GaAs and diamond by 20% on average, the pressure shifts of 16 levels in Si, Ge, GaAs and InP by 19%, and the traceless dipoles of 6 defects in Si and diamond by 26%, with every clear sign right. Most of those levels' shifts are largely the band's own. No other host was checked, and so no oxide or nitride."], "members": [{"member": "Al on a site of Zn", "HSE06": 23.5, "DD-r²SCAN": 23.6, "r²SCAN": 23.4}, {"member": "Bi on a site of Zn", "HSE06": 49.3, "DD-r²SCAN": 49.0, "r²SCAN": 48.8}, {"member": "Cr on a site of Zn", "HSE06": 23.8, "DD-r²SCAN": 23.7, "r²SCAN": 22.1}, {"member": "Ge on a site of Zn", "HSE06": 31.6, "DD-r²SCAN": 31.3, "r²SCAN": 31.2}, {"member": "Sb on a site of Zn", "HSE06": 46.2, "DD-r²SCAN": 46.0, "r²SCAN": 45.8}, {"member": "Sc on a site of Zn", "HSE06": 36.4, "DD-r²SCAN": 36.4, "r²SCAN": 35.8}, {"member": "Sn on a site of Zn", "HSE06": 43.0, "DD-r²SCAN": 42.6, "r²SCAN": 42.5}, {"member": "Ti on a site of Zn", "HSE06": 30.0, "DD-r²SCAN": 29.9, "r²SCAN": 28.9}, {"member": "vanadium on a site of Zn", "HSE06": 25.4, "DD-r²SCAN": 25.4, "r²SCAN": 24.1}], "agreement": {"margin": 0.7, "all methods": {"on_each_member's_sign": {"agree": 9, "disagree": 0}, "on_each_pair's_order": {"agree": 34, "disagree": 0, "too_close_to_tell": 2}}, "DD-r²SCAN against HSE06": {"on_each_member's_sign": {"agree": 9, "disagree": 0}, "on_each_pair's_order": {"agree": 35, "disagree": 0, "too_close_to_tell": 1}, "mean_difference": -0.144, "mean_absolute_difference_as_percent_of_the_mean_size": 0.5, "mean_absolute_difference_in_changes_between_members_as_percent_of_their_mean_size": 1.7}, "r²SCAN against HSE06": {"on_each_member's_sign": {"agree": 9, "disagree": 0}, "on_each_pair's_order": {"agree": 34, "disagree": 0, "too_close_to_tell": 2}, "mean_difference": -0.733, "mean_absolute_difference_as_percent_of_the_mean_size": 2.1, "mean_absolute_difference_in_changes_between_members_as_percent_of_their_mean_size": 5.0}}}]}